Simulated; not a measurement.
{"series": "Ordered monolayers: R = phenyl; bare NiAl(110); 3.46 molecules per nm²", "what_changes": "the head", "about": "These values are gathered from the members' own records, and the series may have further members that aren't given here. A pair of members is compared in the methods that have both. The methods disagree on it if two put it in opposite orders, each by more than any stated margin, and it's otherwise too close to tell if one is within that margin. Signs are counted likewise. A percentage is null where the mean size is within the margin. Agreement between methods doesn't show that they're right.", "quantities": [{"quantity": "the energy of the equation, per molecule, in eV", "methods_and_checks": ["Plane-wave PAW DFT in VASP 6.6.1, at 0 K with no vibrations. rev-vdW-DF2 relaxed the structures, and r²SCAN+rVV10, optB88-vdW and BEEF-vdW are single points on those. These calculations missed our marks against measured monolayers, as their changes of work function are off by 69 to 87%, mostly too negative, and their energies are unchecked. A second, harder search of 55 random layers found a packing over 0.1 eV lower for 3 of them, by up to 0.3 eV (16%). It moved their changes of work function, which depend strongly on the packing, by about 0.14 eV (12%) on average, and by up to 1.6 eV."], "members": [{"member": "R–COOH → RCOO* + ½ H₂", "rev-vdW-DF2": -1.81, "r²SCAN+rVV10": -1.84, "optB88-vdW": -2.06, "BEEF-vdW": -1.63}, {"member": "R–C≡CH → RCC* + ½ H₂", "rev-vdW-DF2": -1.49, "r²SCAN+rVV10": -1.72, "optB88-vdW": -1.47, "BEEF-vdW": -0.99}, {"member": "R–NH₂ → RNH₂*", "rev-vdW-DF2": -0.98, "r²SCAN+rVV10": -1.04, "optB88-vdW": -1.12, "BEEF-vdW": -0.68}, {"member": "R–OH → RO* + ½ H₂", "rev-vdW-DF2": -1.11, "r²SCAN+rVV10": -1.05, "optB88-vdW": -1.32, "BEEF-vdW": -0.92}, {"member": "R–PO(OH)₂ → RPO₃* + H₂", "note": "The molecules have pulled 1 Al a cell out of the face, so they may go on to etch it.", "rev-vdW-DF2": -3.1, "r²SCAN+rVV10": -3.23, "optB88-vdW": -3.49, "BEEF-vdW": -2.71}, {"member": "R–PO(OH)₂ → RPO₃H* + ½ H₂", "rev-vdW-DF2": -2.57, "r²SCAN+rVV10": -2.62, "optB88-vdW": -2.88, "BEEF-vdW": -2.26}, {"member": "R–SH → RS* + ½ H₂", "rev-vdW-DF2": -1.43, "r²SCAN+rVV10": -1.54, "optB88-vdW": -1.47, "BEEF-vdW": -1.02}, {"member": "R–SO₃H → RSO₃* + ½ H₂", "rev-vdW-DF2": -2.03, "r²SCAN+rVV10": -2.07, "optB88-vdW": -2.35, "BEEF-vdW": -1.75}], "agreement": {"margin": 0.1, "all methods": {"on_each_member's_sign": {"agree": 8, "disagree": 0}, "on_each_pair's_order": {"agree": 24, "disagree": 0, "too_close_to_tell": 4}}, "r²SCAN+rVV10 against rev-vdW-DF2": {"on_each_member's_sign": {"agree": 8, "disagree": 0}, "on_each_pair's_order": {"agree": 26, "disagree": 0, "too_close_to_tell": 2}, "mean_difference": -0.0738, "mean_absolute_difference_as_percent_of_the_mean_size": 4.9, "mean_absolute_difference_in_changes_between_members_as_percent_of_their_mean_size": 11.3}, "optB88-vdW against rev-vdW-DF2": {"on_each_member's_sign": {"agree": 8, "disagree": 0}, "on_each_pair's_order": {"agree": 27, "disagree": 0, "too_close_to_tell": 1}, "mean_difference": -0.205, "mean_absolute_difference_as_percent_of_the_mean_size": 11.6, "mean_absolute_difference_in_changes_between_members_as_percent_of_their_mean_size": 19.9}, "BEEF-vdW against rev-vdW-DF2": {"on_each_member's_sign": {"agree": 8, "disagree": 0}, "on_each_pair's_order": {"agree": 25, "disagree": 0, "too_close_to_tell": 3}, "mean_difference": 0.32, "mean_absolute_difference_as_percent_of_the_mean_size": 17.6, "mean_absolute_difference_in_changes_between_members_as_percent_of_their_mean_size": 15.2}}}, {"quantity": "the change of work function, in eV", "methods_and_checks": ["Plane-wave PAW DFT in VASP 6.6.1, at 0 K with no vibrations. rev-vdW-DF2 relaxed the structures, and r²SCAN+rVV10, optB88-vdW and BEEF-vdW are single points on those. These calculations missed our marks against measured monolayers, as their changes of work function are off by 69 to 87%, mostly too negative, and their energies are unchecked. A second, harder search of 55 random layers found a packing over 0.1 eV lower for 3 of them, by up to 0.3 eV (16%). It moved their changes of work function, which depend strongly on the packing, by about 0.14 eV (12%) on average, and by up to 1.6 eV."], "members": [{"member": "R–COOH → RCOO* + ½ H₂", "rev-vdW-DF2": -1.9, "r²SCAN+rVV10": -2.08, "optB88-vdW": -1.85, "BEEF-vdW": -1.82}, {"member": "R–C≡CH → RCC* + ½ H₂", "rev-vdW-DF2": -1.52, "r²SCAN+rVV10": -1.66, "optB88-vdW": -1.5, "BEEF-vdW": -1.44}, {"member": "R–NH₂ → RNH₂*", "rev-vdW-DF2": -1.93, "r²SCAN+rVV10": -2.04, "optB88-vdW": -1.94, "BEEF-vdW": -1.91}, {"member": "R–OH → RO* + ½ H₂", "rev-vdW-DF2": -1.16, "r²SCAN+rVV10": -1.23, "optB88-vdW": -1.13, "BEEF-vdW": -1.07}, {"member": "R–PO(OH)₂ → RPO₃* + H₂", "note": "The molecules have pulled 1 Al a cell out of the face, so they may go on to etch it.", "rev-vdW-DF2": -1.85, "r²SCAN+rVV10": -1.96, "optB88-vdW": -1.82, "BEEF-vdW": -1.76}, {"member": "R–PO(OH)₂ → RPO₃H* + ½ H₂", "rev-vdW-DF2": -1.89, "r²SCAN+rVV10": -2.0, "optB88-vdW": -1.89, "BEEF-vdW": -1.81}, {"member": "R–SH → RS* + ½ H₂", "rev-vdW-DF2": -1.15, "r²SCAN+rVV10": -1.28, "optB88-vdW": -1.11, "BEEF-vdW": -1.06}, {"member": "R–SO₃H → RSO₃* + ½ H₂", "rev-vdW-DF2": -1.29, "r²SCAN+rVV10": -1.38, "optB88-vdW": -1.25, "BEEF-vdW": -1.2}], "agreement": {"margin": 0.3, "all methods": {"on_each_member's_sign": {"agree": 8, "disagree": 0}, "on_each_pair's_order": {"agree": 17, "disagree": 0, "too_close_to_tell": 11}}, "r²SCAN+rVV10 against rev-vdW-DF2": {"on_each_member's_sign": {"agree": 8, "disagree": 0}, "on_each_pair's_order": {"agree": 17, "disagree": 0, "too_close_to_tell": 11}, "mean_difference": -0.118, "mean_absolute_difference_as_percent_of_the_mean_size": 7.4, "mean_absolute_difference_in_changes_between_members_as_percent_of_their_mean_size": 9.6}, "optB88-vdW against rev-vdW-DF2": {"on_each_member's_sign": {"agree": 8, "disagree": 0}, "on_each_pair's_order": {"agree": 18, "disagree": 0, "too_close_to_tell": 10}, "mean_difference": 0.025, "mean_absolute_difference_as_percent_of_the_mean_size": 1.7, "mean_absolute_difference_in_changes_between_members_as_percent_of_their_mean_size": 6.0}, "BEEF-vdW against rev-vdW-DF2": {"on_each_member's_sign": {"agree": 8, "disagree": 0}, "on_each_pair's_order": {"agree": 18, "disagree": 0, "too_close_to_tell": 10}, "mean_difference": 0.0775, "mean_absolute_difference_as_percent_of_the_mean_size": 4.9, "mean_absolute_difference_in_changes_between_members_as_percent_of_their_mean_size": 5.1}}}]}